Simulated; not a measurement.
{"series": "Selective deposition: Mo(cht)(CO)₃ [tricarbonyl(cycloheptatriene)molybdenum] on a layer of BuSH [butanethiol] on each surface", "what_changes": "the surface", "about": "These values are gathered from the members' own records, and the series may have further members that aren't given here. A pair of members is compared in the methods that have both. The methods disagree on it if two put it in opposite orders, each by more than any stated margin, and it's otherwise too close to tell if one is within that margin. Signs are counted likewise. A percentage is null where the mean size is within the margin. Agreement between methods doesn't show that they're right.", "quantities": [{"quantity": "the whole precursor's adsorption energy on the full layer, in eV", "methods_and_checks": ["Plane-wave PAW DFT on slabs in the DFT code. Learned potentials proposed the structures, r²SCAN+rVV10 converged them, and any other method is a single point on those. Energies have no zero-point terms. Each member has the fastest of its searched reactions, by transition-state theory at 250 °C and 10 Pa, so the sort can change along the series. A product can fall back until its by-product leaves, or until a further step uses it up, which is assumed to take a second. An H atom that splits off an arriving molecule on a metal is assumed not to return. The layer is one packing in a small periodic cell, on an ideal slab, and a missing molecule repeats in every cell. A real layer has a range of gaps, and boundaries and dirt, and can spread aside to make room. A co-reactant can also change it, as by hydrolysing a silane's remaining ligands. So these numbers don't say whether a real film grows. No barrier in a layer has been checked against a measurement. Forty cases on layers were searched again, from another seed and with twice the effort. In r²SCAN+rVV10, 76 bound states moved by 0.06 eV on average (5% of the binding), and three were lower by 0.2 to 0.9 eV. 126 reactions' tops moved by 0.15 eV (13% of their mean distance from the gas's level): 12 were lower by 0.2 to 1.3 eV, and 14 higher by 0.2 to 1.0. So the fastest rate at 250 °C moved over a hundredfold on 17 of 75 faces. Both searches share their potentials and their rules for sites, and can miss the same path. These are calculated steps on ideal slabs, and no forecast of whether or where a film grows, even where the methods agree. A rule that we built on such steps called 22 of 50 published cases of selective deposition rightly (44%), where always saying “no selectivity” gets 25."], "members": [{"member": "bare Mo(110)", "r²SCAN+rVV10": -0.49, "rev-vdW-DF2": -0.41, "optB88-vdW": -0.61}]}, {"quantity": "the energy of the fastest reaction's top on the full layer, from the reactants, in eV", "methods_and_checks": ["Plane-wave PAW DFT on slabs in the DFT code. Learned potentials proposed the structures, r²SCAN+rVV10 converged them, and any other method is a single point on those. Energies have no zero-point terms. Each member has the fastest of its searched reactions, by transition-state theory at 250 °C and 10 Pa, so the sort can change along the series. A product can fall back until its by-product leaves, or until a further step uses it up, which is assumed to take a second. An H atom that splits off an arriving molecule on a metal is assumed not to return. The layer is one packing in a small periodic cell, on an ideal slab, and a missing molecule repeats in every cell. A real layer has a range of gaps, and boundaries and dirt, and can spread aside to make room. A co-reactant can also change it, as by hydrolysing a silane's remaining ligands. So these numbers don't say whether a real film grows. No barrier in a layer has been checked against a measurement. Forty cases on layers were searched again, from another seed and with twice the effort. In r²SCAN+rVV10, 76 bound states moved by 0.06 eV on average (5% of the binding), and three were lower by 0.2 to 0.9 eV. 126 reactions' tops moved by 0.15 eV (13% of their mean distance from the gas's level): 12 were lower by 0.2 to 1.3 eV, and 14 higher by 0.2 to 1.0. So the fastest rate at 250 °C moved over a hundredfold on 17 of 75 faces. Both searches share their potentials and their rules for sites, and can miss the same path. These are calculated steps on ideal slabs, and no forecast of whether or where a film grows, even where the methods agree. A rule that we built on such steps called 22 of 50 published cases of selective deposition rightly (44%), where always saying “no selectivity” gets 25."], "members": [{"member": "bare Mo(110)", "note": "[C₄H₉S]* + Mo(cht)(CO)₃ → [C₄H₉S]Mo(cht)(CO)₂* + CO, where the inhibitor's group is in square brackets. Its top is a constrained structure, and no saddle. Its products apart lie higher still.", "r²SCAN+rVV10": 1.72, "rev-vdW-DF2": 2.23, "optB88-vdW": 2.32}]}, {"quantity": "the whole precursor's adsorption energy on the layer with one molecule missing, in eV", "methods_and_checks": ["Plane-wave PAW DFT on slabs in the DFT code. Learned potentials proposed the structures, r²SCAN+rVV10 converged them, and any other method is a single point on those. Energies have no zero-point terms. Each member has the fastest of its searched reactions, by transition-state theory at 250 °C and 10 Pa, so the sort can change along the series. A product can fall back until its by-product leaves, or until a further step uses it up, which is assumed to take a second. An H atom that splits off an arriving molecule on a metal is assumed not to return. The layer is one packing in a small periodic cell, on an ideal slab, and a missing molecule repeats in every cell. A real layer has a range of gaps, and boundaries and dirt, and can spread aside to make room. A co-reactant can also change it, as by hydrolysing a silane's remaining ligands. So these numbers don't say whether a real film grows. No barrier in a layer has been checked against a measurement. Forty cases on layers were searched again, from another seed and with twice the effort. In r²SCAN+rVV10, 76 bound states moved by 0.06 eV on average (5% of the binding), and three were lower by 0.2 to 0.9 eV. 126 reactions' tops moved by 0.15 eV (13% of their mean distance from the gas's level): 12 were lower by 0.2 to 1.3 eV, and 14 higher by 0.2 to 1.0. So the fastest rate at 250 °C moved over a hundredfold on 17 of 75 faces. Both searches share their potentials and their rules for sites, and can miss the same path. These are calculated steps on ideal slabs, and no forecast of whether or where a film grows, even where the methods agree. A rule that we built on such steps called 22 of 50 published cases of selective deposition rightly (44%), where always saying “no selectivity” gets 25."], "members": [{"member": "bare Mo(110)", "r²SCAN+rVV10": -0.63, "rev-vdW-DF2": -0.61, "optB88-vdW": -0.91}]}, {"quantity": "the energy of the fastest reaction's top on the layer with one molecule missing, from the reactants, in eV", "methods_and_checks": ["Plane-wave PAW DFT on slabs in the DFT code. Learned potentials proposed the structures, r²SCAN+rVV10 converged them, and any other method is a single point on those. Energies have no zero-point terms. Each member has the fastest of its searched reactions, by transition-state theory at 250 °C and 10 Pa, so the sort can change along the series. A product can fall back until its by-product leaves, or until a further step uses it up, which is assumed to take a second. An H atom that splits off an arriving molecule on a metal is assumed not to return. The layer is one packing in a small periodic cell, on an ideal slab, and a missing molecule repeats in every cell. A real layer has a range of gaps, and boundaries and dirt, and can spread aside to make room. A co-reactant can also change it, as by hydrolysing a silane's remaining ligands. So these numbers don't say whether a real film grows. No barrier in a layer has been checked against a measurement. Forty cases on layers were searched again, from another seed and with twice the effort. In r²SCAN+rVV10, 76 bound states moved by 0.06 eV on average (5% of the binding), and three were lower by 0.2 to 0.9 eV. 126 reactions' tops moved by 0.15 eV (13% of their mean distance from the gas's level): 12 were lower by 0.2 to 1.3 eV, and 14 higher by 0.2 to 1.0. So the fastest rate at 250 °C moved over a hundredfold on 17 of 75 faces. Both searches share their potentials and their rules for sites, and can miss the same path. These are calculated steps on ideal slabs, and no forecast of whether or where a film grows, even where the methods agree. A rule that we built on such steps called 22 of 50 published cases of selective deposition rightly (44%), where always saying “no selectivity” gets 25."], "members": [{"member": "bare Mo(110)", "note": "Mo(cht)(CO)₃ → Mo(cht)(CO)₂* + CO*. Its top is a constrained structure, and no saddle. Somewhere on its path inhibitors have moved across the face, with no barrier calculated for that. Somewhere on its path other bonds changed too, or an inhibitor was pushed up.", "r²SCAN+rVV10": 1.52, "rev-vdW-DF2": 1.93, "optB88-vdW": 1.81}]}]}